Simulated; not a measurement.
{"material": "amorphous Si₇₈Al₁₂Ti₁₀ oxide", "family": "silicate, aluminate and oxynitride glasses", "design": {"Al": 12, "Mg": 0, "Sr": 0, "La": 0, "Y": 0, "Sc": 0, "Ta": 0, "Ti": 10, "nitrogen": 0}, "nominal_atomic_percent": {"Si": 26.53, "Al": 4.08, "Ti": 3.4, "O": 65.99}, "method": "One small cell of this glass, which a learned potential quenched from the melt. r²SCAN in the DFT code relaxed the atoms without spin, in a cell whose volume the potential had set, and HSE06 was run on the result. A gap lies between a cell's highest filled and lowest empty levels at Γ, so tail and defect states count. The formation energy is from the elements' crystals and O₂ and N₂ molecules, with no correction. The quench is many orders of magnitude faster than any real melt's, and the glass has no hydrogen or pores, so a deposited film may be denser or lighter. This composition may crystallise or unmix when it is really melted.", "check_against_measurements": "None of these values has been checked against measurements.", "atoms_in_the_cell": {"Al": 4, "O": 52, "Si": 21, "Ti": 2}, "shows_crystalline_order": false, "formation_energy_ev_per_atom": -2.918, "r2scan_gap_ev": 3.452, "hse06_gap_ev": 4.83, "relaxation": {"converged": true, "steps": 5, "energy_change_ev": -0.077, "largest_force_left_ev_per_angstrom": 0.041}, "structure_from_the_learned_potential": {"cubic_cell_side_angstrom": 10.627, "positions_angstrom": {"Al": [[9.068, 4.105, 3.403], [7.493, 9.169, 6.216], [4.504, 8.322, 7.242], [1.342, 9.796, 3.025]], "O": [[1.049, 2.641, 6.666], [0.641, 0.072, 7.143], [3.389, 1.709, 0.751], [8.584, 2.24, 3.498], [1.51, 10.143, 4.735], [9.826, 1.88, 8.42], [9.431, 1.46, 5.831], [1.062, 7.044, 8.401], [4.223, 5.354, 0.506], [8.404, 4.115, 1.727], [3.097, 4.588, 2.917], [2.652, 8.958, 6.893], [4.802, 8.943, 0.754], [9.523, 10.23, 9.758], [5.319, 0.587, 10.058], [0.002, 8.659, 2.621], [6.928, 2.34, 5.529], [9.366, 5.305, 9.983], [0.91, 1.28, 10.302], [8.955, 8.297, 5.866], [7.618, 0.201, 2.149], [5.57, 9.352, 3.193], [3.478, 3.6, 7.323], [1.428, 3.233, 1.279], [8.913, 6.639, 1.547], [6.009, 2.154, 1.469], [4.716, 8.95, 8.804], [3.478, 6.762, 7.225], [6.814, 5.357, 0.016], [1.271, 0.709, 2.189], [7.535, 10.513, 4.729], [7.052, 9.249, 10.087], [0.186, 4.33, 3.302], [2.923, 9.234, 2.614], [7.872, 10.015, 7.68], [3.023, 0.932, 6.552], [8.934, 1.87, 0.275], [0.943, 7.267, 5.814], [2.988, 2.87, 4.824], [9.614, 5.961, 6.845], [3.741, 5.281, 5.465], [5.4, 3.856, 4.012], [5.883, 8.53, 6.254], [8.926, 7.853, 8.916], [5.914, 4.616, 6.483], [1.778, 5.889, 1.536], [4.947, 5.394, 8.589], [8.013, 8.42, 3.143], [5.178, 3.236, 9.985], [4.226, 7.054, 2.492], [9.706, 6.618, 4.062], [7.909, 4.59, 4.6]], "Si": [[2.66, 2.53, 6.399], [1.389, 4.456, 2.284], [1.94, 7.407, 7.089], [3.855, 4.142, 4.355], [10.528, 1.528, 7.019], [8.129, 1.479, 4.918], [4.361, 8.705, 2.28], [8.322, 9.37, 9.078], [4.382, 5.003, 7.053], [8.346, 5.383, 0.645], [5.351, 4.851, 10.05], [6.58, 3.923, 5.185], [5.46, 9.59, 10.052], [3.422, 5.888, 1.764], [1.952, 10.348, 6.231], [1.772, 1.649, 1.011], [9.398, 7.633, 2.788], [7.137, 9.744, 3.218], [9.977, 1.149, 9.871], [9.916, 7.044, 5.634], [4.923, 1.915, 0.259]], "Ti": [[7.805, 1.96, 1.678], [9.916, 6.414, 8.6]]}}, "structure_relaxed_by_dft": {"cubic_cell_side_angstrom": 10.627, "positions_angstrom": {"Al": [[9.058, 4.096, 3.399], [7.491, 9.174, 6.237], [4.522, 8.351, 7.238], [1.34, 9.782, 3.017]], "O": [[1.034, 2.621, 6.641], [0.631, 0.063, 7.123], [3.398, 1.664, 0.773], [8.567, 2.233, 3.498], [1.537, 10.115, 4.735], [9.828, 1.875, 8.42], [9.413, 1.458, 5.837], [1.089, 7.032, 8.392], [4.218, 5.331, 0.517], [8.403, 4.11, 1.728], [3.092, 4.597, 2.933], [2.667, 8.969, 6.905], [4.845, 8.927, 0.756], [9.542, 10.242, 9.771], [5.342, 0.571, 10.06], [10.605, 8.659, 2.635], [6.912, 2.346, 5.543], [9.362, 5.321, 9.995], [0.918, 1.306, 10.304], [8.972, 8.344, 5.872], [7.605, 0.192, 2.129], [5.551, 9.362, 3.202], [3.456, 3.606, 7.312], [1.449, 3.221, 1.308], [8.886, 6.638, 1.569], [6.032, 2.18, 1.419], [4.751, 8.944, 8.805], [3.502, 6.777, 7.211], [6.803, 5.314, 0.015], [1.249, 0.703, 2.192], [7.524, 10.521, 4.716], [7.087, 9.244, 10.095], [0.179, 4.336, 3.296], [2.915, 9.225, 2.555], [7.861, 10.032, 7.694], [3.016, 0.937, 6.554], [8.941, 1.865, 0.278], [0.952, 7.309, 5.813], [2.984, 2.85, 4.818], [9.625, 6.007, 6.873], [3.73, 5.269, 5.454], [5.401, 3.845, 4.012], [5.884, 8.531, 6.225], [8.969, 7.892, 8.885], [5.902, 4.63, 6.474], [1.786, 5.875, 1.54], [4.939, 5.387, 8.595], [7.986, 8.416, 3.164], [5.118, 3.217, 9.954], [4.224, 7.05, 2.491], [9.695, 6.632, 4.088], [7.911, 4.584, 4.604]], "Si": [[2.647, 2.526, 6.393], [1.39, 4.455, 2.291], [1.959, 7.416, 7.083], [3.853, 4.123, 4.354], [10.521, 1.51, 7.016], [8.113, 1.481, 4.919], [4.36, 8.702, 2.272], [8.342, 9.398, 9.083], [4.367, 5.012, 7.047], [8.338, 5.376, 0.646], [5.336, 4.823, 10.051], [6.572, 3.924, 5.187], [5.494, 9.576, 10.055], [3.422, 5.883, 1.767], [1.955, 10.35, 6.23], [1.776, 1.637, 1.029], [9.379, 7.637, 2.807], [7.119, 9.746, 3.217], [9.991, 1.159, 9.871], [9.923, 7.085, 5.651], [4.915, 1.894, 0.239]], "Ti": [[7.803, 1.946, 1.663], [9.936, 6.447, 8.619]]}}, "run_times": ["a learned potential's quench at 7 K/ps in LAMMPS, 4 melts to a run, 4 runs (400 atoms): 3,685 to 3,725 s each on 4 vCPUs (AMD EPYC).", "a learned potential's quench of 6 small cells in LAMMPS (79 atoms): 192 s on 4 vCPUs (AMD EPYC).", "r²SCAN relaxation, 6 runs (77 to 82 atoms): 52 to 97 s each on 16 vCPUs (AMD EPYC, Intel Xeon).", "r²SCAN single point, 6 runs (77 to 82 atoms): 8 to 22 s each on 16 vCPUs (Intel Xeon).", "HSE06 single point, 6 runs (77 to 82 atoms): 13 to 33 s each on 16 vCPUs (AMD EPYC, Intel Xeon)."]}